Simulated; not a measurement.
{"series": "Thermal ALD from Ti(N(CH3)2)3Cp and SiH3Cl", "what_changes": "the film or its face", "about": "These values are gathered from the members' own records, and the series may have further members that aren't given here. A pair of members is compared in the methods that have both. The methods disagree on it if two put it in opposite orders, each by more than any stated margin, and it's otherwise too close to tell if one is within that margin. Signs are counted likewise. A percentage is null where the mean size is within the margin. Agreement between methods doesn't show that they're right.", "quantities": [{"quantity": "the lowest temperature at which one dose of the precursor by itself leaves a C atom a nm² in broken ligands, in K", "methods_and_checks": ["Our own mean-field simulations of thermal ALD on one face of the film, every 25 °C from 50 to 650 °C, with rate constants from plane-wave DFT: rev-vdW-DF2's structures and vibrations, and each functional's single points. Doses are 10 Pa of the precursor for 2 s and 100 Pa of each co-reactant for 10 s. optB88-vdW is close kin to rev-vdW-DF2, and RPBE has no dispersion, which can give a molecule a false barrier to landing. The model has only the film's own surface and buries free carbon only where a quantity says so, so it can miss the decomposition that ends a real window. It assumes that by-products never return, so that an uphill cycle can run, that a dose of Si or B limits itself, and that just one layer of a compound film can react in a cycle, and mixes freely. It also assumes that H and a co-reactant's own species don't crowd the precursor's, though in DFT's layers they do. Many windows rest on that, so a note gives rev-vdW-DF2's value with shared crowding where it differs. Each cycle has its own list of steps, whose choice can change a carbon-bearing precursor's growth hundreds of times, and decide whether there is any. A full layer can jam, since a step's products need their whole size in it, which can give a false lack of growth. Growth can be very sensitive to those sizes: making one residue 7% smaller cut one cycle's a hundredfold, and giving fragments that differ only in H their own sizes, in place of one, moved some onsets by over 200 K, in several functionals alike. Growth counts as the film's where it's near its composition, the precursor doesn't go on depositing with its residues, and no one foreign solid stays favoured, with over one atom a nm² of its foreign elements on the face, through all the doses (in unlimited growth, the precursor's) of the last cycle, or of most of the last ones where they swing. One usually is after some dose, so a real film may be impure. Growth doesn't count as self-limited where a longer dose of the precursor, or of a co-reactant with Al or Zn, was found to raise the deposit steeply, to several layers. All four functionals put every checked deposition from a halide, a carbonyl or RuO4 too far uphill, by about half of its enthalpy's mean size, so a lack of growth, or etching, may be false even where they agree. This model missed our pass mark against published processes (70% of each outcome right, and temperatures within 50 K, better than guessing their median and 75% in order). So did an earlier version, whose cases guided its changes. It ran at its own doses, on flat faces, and is fitted to no case, but wasn't built blind to any. Growth counted, self-limited or not, at any temperature that the paper tried, unless one foreign solid stayed favoured. The figures are rev-vdW-DF2's. Its new cases are too few for a pass. Of 6 processes that grew the metal, it grew it in 3, but all of those are just old cases with one more dose. In 6 that grew an oxide or a nitride, it grew no metal, but nothing else either. For 7 precursors, its temperatures of decomposition were a mean 219 K from the published ones (42% of the absolute temperature; +162 K with its sign), or 120 K (23%; +40 K) if their carbon can become graphite, against 85 K for guessing their median. Many of the published ones are only upper bounds, and one is disputed. On the old cases, which are no test of the changes, it grew the metal in 19 of the 24 that did (RPBE in 4, and rev-vdW-DF2 in 2 if every adsorbate crowds every other), and wrongly in 3 of the 11 that didn't. It was off by 78 K (16%; +58 K) in 18 lowest reported temperatures of growth, against 47 K for guessing, and by 267 K (50%; +255 K) in 8 of decomposition, or 126 K (24%; +37 K) with graphite, against 86 K. Temperatures outside 50 to 650 °C count as those ends, and without graphite 9 of the 15 precursors didn't decompose below 650 °C. Most of the processes that grew the metal burn the ligands of Ru, Rh or Ir, and none confirms the model's growth from a chloride, or of a silicide or an aluminide. The model also missed our pass mark on published processes for Co, Cu, Ni, Pt, W and four nitrides, with no silicide or aluminide among them. They were listed beforehand, but the model was then changed after runs on closely related cycles, and a few weren't calculated. In rev-vdW-DF2 it grew the metal in 13 of 15 that did (7 if every adsorbate crowds every other, and 4 in RPBE), though two of those were only a Cu precursor's own decomposition. The count stayed at 13 until more of nitrogen's steps were added, which made it 14, but that came after these results had been seen, so the gain is no test. It grew the metal in just 2 of 12 more that had been set aside as poorer tests. It grew a conducting nitride in 2 of 10 that did, and only from 450 °C. Of 28 that gave an oxide, another nitride or nothing, it wrongly grew the conductor in 11 (4 with that crowding), and nothing in 14. With O₂ or O₃ as the only co-reactant, all 12 processes of Co, Cu, Ni and W really gave oxides, but it gave the metal in 7. It was off by a mean 122 K (23% of the absolute temperature; +89 K with its sign) in 11 lowest reported temperatures of growth, most of all on the nitrides, against 79 K for guessing their median. In 11 temperatures of decomposition, many only bounds and none on Cu or Ni, it was off by 264 K (51%; +264 K), or 135 K (26%; +84 K) with graphite, against 66 K. Those figures count as 650 °C the 2 that didn't grow below that, and the 7 that didn't decompose (1 with graphite)."], "members": [{"member": "C49-TiSi₂(021)", "note": "None up to 923 K in RPBE. Perhaps lower in rev-vdW-DF2, r²SCAN+rVV10 and optB88-vdW. With shared crowding, none. The precursor's carbon has no sink in the model's main runs, so any that stays shuts the face, and limits the growth by assumption. A lack of deposition by the precursor alone, or a window's upper end, is therefore no sign that it's stable. In the other limit, if its carbon can also become graphite with no barrier, which may be too easy, the precursor alone first goes on depositing at 575 °C in rev-vdW-DF2. Only bare C atoms and chains become graphite, so any other fragments can jam the face, and delay that by over 100 K.", "rev-vdW-DF2": 323.0, "r²SCAN+rVV10": 323.0, "optB88-vdW": 323.0}, {"member": "C54-TiSi₂(111)", "note": "None up to 923 K in RPBE. With shared crowding, 423 K. The precursor's carbon has no sink in the model's main runs, so any that stays shuts the face, and limits the growth by assumption. A lack of deposition by the precursor alone, or a window's upper end, is therefore no sign that it's stable. In the other limit, if its carbon can also become graphite with no barrier, which may be too easy, the precursor alone first goes on depositing at 575 °C in rev-vdW-DF2. Only bare C atoms and chains become graphite, so any other fragments can jam the face, and delay that by over 100 K.", "rev-vdW-DF2": 398.0, "r²SCAN+rVV10": 423.0, "optB88-vdW": 423.0}, {"member": "C54-TiSi₂(131)", "note": "None up to 923 K in RPBE. Perhaps lower in rev-vdW-DF2, r²SCAN+rVV10 and optB88-vdW. As the precursor lands, a ligand already lets go of much of its hold on the metal, so its binding includes that, and its first barriers aren't those of the whole molecule. Whether a search finds such a form is partly chance, and can make similar precursors' binding differ by over 2 eV. The precursor's carbon has no sink in the model's main runs, so any that stays shuts the face, and limits the growth by assumption. A lack of deposition by the precursor alone, or a window's upper end, is therefore no sign that it's stable. In the other limit, if its carbon can also become graphite with no barrier, which may be too easy, the precursor alone first goes on depositing at 400 °C in rev-vdW-DF2. Only bare C atoms and chains become graphite, so any other fragments can jam the face, and delay that by over 100 K.", "rev-vdW-DF2": 323.0, "r²SCAN+rVV10": 323.0, "optB88-vdW": 323.0}, {"member": "TiSi(210)", "note": "None up to 923 K in RPBE. Perhaps lower in rev-vdW-DF2, r²SCAN+rVV10 and optB88-vdW. The precursor's carbon has no sink in the model's main runs, so any that stays shuts the face, and limits the growth by assumption. A lack of deposition by the precursor alone, or a window's upper end, is therefore no sign that it's stable. In the other limit, if its carbon can also become graphite with no barrier, which may be too easy, the precursor alone first goes on depositing at 400 °C in rev-vdW-DF2. Only bare C atoms and chains become graphite, so any other fragments can jam the face, and delay that by over 100 K.", "rev-vdW-DF2": 323.0, "r²SCAN+rVV10": 323.0, "optB88-vdW": 323.0}], "agreement": {"margin": 25.0, "all methods": {"on_each_member's_sign": {"agree": 4, "disagree": 0}, "on_each_pair's_order": {"agree": 3, "disagree": 0, "too_close_to_tell": 3}}, "r²SCAN+rVV10 against rev-vdW-DF2": {"on_each_member's_sign": {"agree": 4, "disagree": 0}, "on_each_pair's_order": {"agree": 3, "disagree": 0, "too_close_to_tell": 3}, "mean_difference": 6.25, "mean_absolute_difference_as_percent_of_the_mean_size": 1.8, "mean_absolute_difference_in_changes_between_members_as_percent_of_their_mean_size": 33.3}, "optB88-vdW against rev-vdW-DF2": {"on_each_member's_sign": {"agree": 4, "disagree": 0}, "on_each_pair's_order": {"agree": 3, "disagree": 0, "too_close_to_tell": 3}, "mean_difference": 6.25, "mean_absolute_difference_as_percent_of_the_mean_size": 1.8, "mean_absolute_difference_in_changes_between_members_as_percent_of_their_mean_size": 33.3}}}, {"quantity": "the lowest temperature at which the precursor by itself goes on depositing if its carbon can also become graphite with no barrier, in K", "methods_and_checks": ["Our own mean-field simulations of thermal ALD on one face of the film, every 25 °C from 50 to 650 °C, with rate constants from plane-wave DFT: rev-vdW-DF2's structures and vibrations, and each functional's single points. Doses are 10 Pa of the precursor for 2 s and 100 Pa of each co-reactant for 10 s. optB88-vdW is close kin to rev-vdW-DF2, and RPBE has no dispersion, which can give a molecule a false barrier to landing. The model has only the film's own surface and buries free carbon only where a quantity says so, so it can miss the decomposition that ends a real window. It assumes that by-products never return, so that an uphill cycle can run, that a dose of Si or B limits itself, and that just one layer of a compound film can react in a cycle, and mixes freely. It also assumes that H and a co-reactant's own species don't crowd the precursor's, though in DFT's layers they do. Many windows rest on that, so a note gives rev-vdW-DF2's value with shared crowding where it differs. Each cycle has its own list of steps, whose choice can change a carbon-bearing precursor's growth hundreds of times, and decide whether there is any. A full layer can jam, since a step's products need their whole size in it, which can give a false lack of growth. Growth can be very sensitive to those sizes: making one residue 7% smaller cut one cycle's a hundredfold, and giving fragments that differ only in H their own sizes, in place of one, moved some onsets by over 200 K, in several functionals alike. Growth counts as the film's where it's near its composition, the precursor doesn't go on depositing with its residues, and no one foreign solid stays favoured, with over one atom a nm² of its foreign elements on the face, through all the doses (in unlimited growth, the precursor's) of the last cycle, or of most of the last ones where they swing. One usually is after some dose, so a real film may be impure. Growth doesn't count as self-limited where a longer dose of the precursor, or of a co-reactant with Al or Zn, was found to raise the deposit steeply, to several layers. All four functionals put every checked deposition from a halide, a carbonyl or RuO4 too far uphill, by about half of its enthalpy's mean size, so a lack of growth, or etching, may be false even where they agree. This model missed our pass mark against published processes (70% of each outcome right, and temperatures within 50 K, better than guessing their median and 75% in order). So did an earlier version, whose cases guided its changes. It ran at its own doses, on flat faces, and is fitted to no case, but wasn't built blind to any. Growth counted, self-limited or not, at any temperature that the paper tried, unless one foreign solid stayed favoured. The figures are rev-vdW-DF2's. Its new cases are too few for a pass. Of 6 processes that grew the metal, it grew it in 3, but all of those are just old cases with one more dose. In 6 that grew an oxide or a nitride, it grew no metal, but nothing else either. For 7 precursors, its temperatures of decomposition were a mean 219 K from the published ones (42% of the absolute temperature; +162 K with its sign), or 120 K (23%; +40 K) if their carbon can become graphite, against 85 K for guessing their median. Many of the published ones are only upper bounds, and one is disputed. On the old cases, which are no test of the changes, it grew the metal in 19 of the 24 that did (RPBE in 4, and rev-vdW-DF2 in 2 if every adsorbate crowds every other), and wrongly in 3 of the 11 that didn't. It was off by 78 K (16%; +58 K) in 18 lowest reported temperatures of growth, against 47 K for guessing, and by 267 K (50%; +255 K) in 8 of decomposition, or 126 K (24%; +37 K) with graphite, against 86 K. Temperatures outside 50 to 650 °C count as those ends, and without graphite 9 of the 15 precursors didn't decompose below 650 °C. Most of the processes that grew the metal burn the ligands of Ru, Rh or Ir, and none confirms the model's growth from a chloride, or of a silicide or an aluminide. The model also missed our pass mark on published processes for Co, Cu, Ni, Pt, W and four nitrides, with no silicide or aluminide among them. They were listed beforehand, but the model was then changed after runs on closely related cycles, and a few weren't calculated. In rev-vdW-DF2 it grew the metal in 13 of 15 that did (7 if every adsorbate crowds every other, and 4 in RPBE), though two of those were only a Cu precursor's own decomposition. The count stayed at 13 until more of nitrogen's steps were added, which made it 14, but that came after these results had been seen, so the gain is no test. It grew the metal in just 2 of 12 more that had been set aside as poorer tests. It grew a conducting nitride in 2 of 10 that did, and only from 450 °C. Of 28 that gave an oxide, another nitride or nothing, it wrongly grew the conductor in 11 (4 with that crowding), and nothing in 14. With O₂ or O₃ as the only co-reactant, all 12 processes of Co, Cu, Ni and W really gave oxides, but it gave the metal in 7. It was off by a mean 122 K (23% of the absolute temperature; +89 K with its sign) in 11 lowest reported temperatures of growth, most of all on the nitrides, against 79 K for guessing their median. In 11 temperatures of decomposition, many only bounds and none on Cu or Ni, it was off by 264 K (51%; +264 K), or 135 K (26%; +84 K) with graphite, against 66 K. Those figures count as 650 °C the 2 that didn't grow below that, and the 7 that didn't decompose (1 with graphite)."], "members": [{"member": "C49-TiSi₂(021)", "note": "No temperature can be given in RPBE. With shared crowding, none. The precursor's carbon has no sink in the model's main runs, so any that stays shuts the face, and limits the growth by assumption. A lack of deposition by the precursor alone, or a window's upper end, is therefore no sign that it's stable. In the other limit, if its carbon can also become graphite with no barrier, which may be too easy, the precursor alone first goes on depositing at 575 °C in rev-vdW-DF2. Only bare C atoms and chains become graphite, so any other fragments can jam the face, and delay that by over 100 K.", "rev-vdW-DF2": 848.0, "r²SCAN+rVV10": 923.0, "optB88-vdW": 848.0}, {"member": "C54-TiSi₂(111)", "note": "No temperature can be given in RPBE. With shared crowding, none. The precursor's carbon has no sink in the model's main runs, so any that stays shuts the face, and limits the growth by assumption. A lack of deposition by the precursor alone, or a window's upper end, is therefore no sign that it's stable. In the other limit, if its carbon can also become graphite with no barrier, which may be too easy, the precursor alone first goes on depositing at 575 °C in rev-vdW-DF2. Only bare C atoms and chains become graphite, so any other fragments can jam the face, and delay that by over 100 K.", "rev-vdW-DF2": 848.0, "r²SCAN+rVV10": 773.0, "optB88-vdW": 723.0}, {"member": "C54-TiSi₂(131)", "note": "No temperature can be given in RPBE. As the precursor lands, a ligand already lets go of much of its hold on the metal, so its binding includes that, and its first barriers aren't those of the whole molecule. Whether a search finds such a form is partly chance, and can make similar precursors' binding differ by over 2 eV. The precursor's carbon has no sink in the model's main runs, so any that stays shuts the face, and limits the growth by assumption. A lack of deposition by the precursor alone, or a window's upper end, is therefore no sign that it's stable. In the other limit, if its carbon can also become graphite with no barrier, which may be too easy, the precursor alone first goes on depositing at 400 °C in rev-vdW-DF2. Only bare C atoms and chains become graphite, so any other fragments can jam the face, and delay that by over 100 K.", "rev-vdW-DF2": 673.0, "r²SCAN+rVV10": 898.0, "optB88-vdW": 648.0}, {"member": "TiSi(210)", "note": "No temperature can be given in RPBE. With shared crowding, 648 K. The precursor's carbon has no sink in the model's main runs, so any that stays shuts the face, and limits the growth by assumption. A lack of deposition by the precursor alone, or a window's upper end, is therefore no sign that it's stable. In the other limit, if its carbon can also become graphite with no barrier, which may be too easy, the precursor alone first goes on depositing at 400 °C in rev-vdW-DF2. Only bare C atoms and chains become graphite, so any other fragments can jam the face, and delay that by over 100 K.", "rev-vdW-DF2": 673.0, "r²SCAN+rVV10": 873.0, "optB88-vdW": 548.0}], "agreement": {"margin": 25.0, "all methods": {"on_each_member's_sign": {"agree": 4, "disagree": 0}, "on_each_pair's_order": {"agree": 1, "disagree": 2, "too_close_to_tell": 3}}, "r²SCAN+rVV10 against rev-vdW-DF2": {"on_each_member's_sign": {"agree": 4, "disagree": 0}, "on_each_pair's_order": {"agree": 1, "disagree": 2, "too_close_to_tell": 3}, "mean_difference": 106.0, "mean_absolute_difference_as_percent_of_the_mean_size": 18.9, "mean_absolute_difference_in_changes_between_members_as_percent_of_their_mean_size": 146.4}, "optB88-vdW against rev-vdW-DF2": {"on_each_member's_sign": {"agree": 4, "disagree": 0}, "on_each_pair's_order": {"agree": 4, "disagree": 0, "too_close_to_tell": 2}, "mean_difference": -68.8, "mean_absolute_difference_as_percent_of_the_mean_size": 9.0, "mean_absolute_difference_in_changes_between_members_as_percent_of_their_mean_size": 67.9}}}, {"quantity": "the width of the film's window of self-limited growth up to 400 °C, in K (25 for each temperature in it)", "methods_and_checks": ["Our own mean-field simulations of thermal ALD on one face of the film, every 25 °C from 50 to 650 °C, with rate constants from plane-wave DFT: rev-vdW-DF2's structures and vibrations, and each functional's single points. Doses are 10 Pa of the precursor for 2 s and 100 Pa of each co-reactant for 10 s. optB88-vdW is close kin to rev-vdW-DF2, and RPBE has no dispersion, which can give a molecule a false barrier to landing. The model has only the film's own surface and buries free carbon only where a quantity says so, so it can miss the decomposition that ends a real window. It assumes that by-products never return, so that an uphill cycle can run, that a dose of Si or B limits itself, and that just one layer of a compound film can react in a cycle, and mixes freely. It also assumes that H and a co-reactant's own species don't crowd the precursor's, though in DFT's layers they do. Many windows rest on that, so a note gives rev-vdW-DF2's value with shared crowding where it differs. Each cycle has its own list of steps, whose choice can change a carbon-bearing precursor's growth hundreds of times, and decide whether there is any. A full layer can jam, since a step's products need their whole size in it, which can give a false lack of growth. Growth can be very sensitive to those sizes: making one residue 7% smaller cut one cycle's a hundredfold, and giving fragments that differ only in H their own sizes, in place of one, moved some onsets by over 200 K, in several functionals alike. Growth counts as the film's where it's near its composition, the precursor doesn't go on depositing with its residues, and no one foreign solid stays favoured, with over one atom a nm² of its foreign elements on the face, through all the doses (in unlimited growth, the precursor's) of the last cycle, or of most of the last ones where they swing. One usually is after some dose, so a real film may be impure. Growth doesn't count as self-limited where a longer dose of the precursor, or of a co-reactant with Al or Zn, was found to raise the deposit steeply, to several layers. All four functionals put every checked deposition from a halide, a carbonyl or RuO4 too far uphill, by about half of its enthalpy's mean size, so a lack of growth, or etching, may be false even where they agree. This model missed our pass mark against published processes (70% of each outcome right, and temperatures within 50 K, better than guessing their median and 75% in order). So did an earlier version, whose cases guided its changes. It ran at its own doses, on flat faces, and is fitted to no case, but wasn't built blind to any. Growth counted, self-limited or not, at any temperature that the paper tried, unless one foreign solid stayed favoured. The figures are rev-vdW-DF2's. Its new cases are too few for a pass. Of 6 processes that grew the metal, it grew it in 3, but all of those are just old cases with one more dose. In 6 that grew an oxide or a nitride, it grew no metal, but nothing else either. For 7 precursors, its temperatures of decomposition were a mean 219 K from the published ones (42% of the absolute temperature; +162 K with its sign), or 120 K (23%; +40 K) if their carbon can become graphite, against 85 K for guessing their median. Many of the published ones are only upper bounds, and one is disputed. On the old cases, which are no test of the changes, it grew the metal in 19 of the 24 that did (RPBE in 4, and rev-vdW-DF2 in 2 if every adsorbate crowds every other), and wrongly in 3 of the 11 that didn't. It was off by 78 K (16%; +58 K) in 18 lowest reported temperatures of growth, against 47 K for guessing, and by 267 K (50%; +255 K) in 8 of decomposition, or 126 K (24%; +37 K) with graphite, against 86 K. Temperatures outside 50 to 650 °C count as those ends, and without graphite 9 of the 15 precursors didn't decompose below 650 °C. Most of the processes that grew the metal burn the ligands of Ru, Rh or Ir, and none confirms the model's growth from a chloride, or of a silicide or an aluminide. The model also missed our pass mark on published processes for Co, Cu, Ni, Pt, W and four nitrides, with no silicide or aluminide among them. They were listed beforehand, but the model was then changed after runs on closely related cycles, and a few weren't calculated. In rev-vdW-DF2 it grew the metal in 13 of 15 that did (7 if every adsorbate crowds every other, and 4 in RPBE), though two of those were only a Cu precursor's own decomposition. The count stayed at 13 until more of nitrogen's steps were added, which made it 14, but that came after these results had been seen, so the gain is no test. It grew the metal in just 2 of 12 more that had been set aside as poorer tests. It grew a conducting nitride in 2 of 10 that did, and only from 450 °C. Of 28 that gave an oxide, another nitride or nothing, it wrongly grew the conductor in 11 (4 with that crowding), and nothing in 14. With O₂ or O₃ as the only co-reactant, all 12 processes of Co, Cu, Ni and W really gave oxides, but it gave the metal in 7. It was off by a mean 122 K (23% of the absolute temperature; +89 K with its sign) in 11 lowest reported temperatures of growth, most of all on the nitrides, against 79 K for guessing their median. In 11 temperatures of decomposition, many only bounds and none on Cu or Ni, it was off by 264 K (51%; +264 K), or 135 K (26%; +84 K) with graphite, against 66 K. Those figures count as 650 °C the 2 that didn't grow below that, and the 7 that didn't decompose (1 with graphite)."], "members": [{"member": "C49-TiSi₂(021)", "note": "The precursor's carbon has no sink in the model's main runs, so any that stays shuts the face, and limits the growth by assumption. A lack of deposition by the precursor alone, or a window's upper end, is therefore no sign that it's stable. In the other limit, if its carbon can also become graphite with no barrier, which may be too easy, the precursor alone first goes on depositing at 575 °C in rev-vdW-DF2. Only bare C atoms and chains become graphite, so any other fragments can jam the face, and delay that by over 100 K. Near or below the simulated amounts of SiCl*, DFT's layers rebuild the face or react, so their saturation is unsure, and a real face may go on reacting.", "rev-vdW-DF2": 0.0, "r²SCAN+rVV10": 0.0, "optB88-vdW": 0.0, "RPBE": 0.0}, {"member": "C54-TiSi₂(111)", "note": "The precursor's carbon has no sink in the model's main runs, so any that stays shuts the face, and limits the growth by assumption. A lack of deposition by the precursor alone, or a window's upper end, is therefore no sign that it's stable. In the other limit, if its carbon can also become graphite with no barrier, which may be too easy, the precursor alone first goes on depositing at 575 °C in rev-vdW-DF2. Only bare C atoms and chains become graphite, so any other fragments can jam the face, and delay that by over 100 K. Near or below the simulated amounts of Si*, DFT's layers rebuild the face or react, so their saturation is unsure, and a real face may go on reacting.", "rev-vdW-DF2": 0.0, "r²SCAN+rVV10": 0.0, "optB88-vdW": 0.0, "RPBE": 0.0}, {"member": "C54-TiSi₂(131)", "note": "As the precursor lands, a ligand already lets go of much of its hold on the metal, so its binding includes that, and its first barriers aren't those of the whole molecule. Whether a search finds such a form is partly chance, and can make similar precursors' binding differ by over 2 eV. The precursor's carbon has no sink in the model's main runs, so any that stays shuts the face, and limits the growth by assumption. A lack of deposition by the precursor alone, or a window's upper end, is therefore no sign that it's stable. In the other limit, if its carbon can also become graphite with no barrier, which may be too easy, the precursor alone first goes on depositing at 400 °C in rev-vdW-DF2. Only bare C atoms and chains become graphite, so any other fragments can jam the face, and delay that by over 100 K. Near or below the simulated amounts of Si*, DFT's layers rebuild the face or react, so their saturation is unsure, and a real face may go on reacting.", "rev-vdW-DF2": 0.0, "r²SCAN+rVV10": 0.0, "optB88-vdW": 0.0, "RPBE": 0.0}, {"member": "TiSi(210)", "note": "The precursor's carbon has no sink in the model's main runs, so any that stays shuts the face, and limits the growth by assumption. A lack of deposition by the precursor alone, or a window's upper end, is therefore no sign that it's stable. In the other limit, if its carbon can also become graphite with no barrier, which may be too easy, the precursor alone first goes on depositing at 400 °C in rev-vdW-DF2. Only bare C atoms and chains become graphite, so any other fragments can jam the face, and delay that by over 100 K.", "rev-vdW-DF2": 0.0, "r²SCAN+rVV10": 0.0, "optB88-vdW": 0.0, "RPBE": 0.0}], "agreement": {"margin": 25.0, "all methods but RPBE": {"on_each_member's_sign": {"agree": 0, "disagree": 0, "too_close_to_tell": 4}, "on_each_pair's_order": {"agree": 0, "disagree": 0, "too_close_to_tell": 6}}, "all methods": {"on_each_member's_sign": {"agree": 0, "disagree": 0, "too_close_to_tell": 4}, "on_each_pair's_order": {"agree": 0, "disagree": 0, "too_close_to_tell": 6}}, "r²SCAN+rVV10 against rev-vdW-DF2": {"on_each_member's_sign": {"agree": 0, "disagree": 0, "too_close_to_tell": 4}, "on_each_pair's_order": {"agree": 0, "disagree": 0, "too_close_to_tell": 6}, "mean_difference": 0.0, "mean_absolute_difference_as_percent_of_the_mean_size": null, "mean_absolute_difference_in_changes_between_members_as_percent_of_their_mean_size": null}, "optB88-vdW against rev-vdW-DF2": {"on_each_member's_sign": {"agree": 0, "disagree": 0, "too_close_to_tell": 4}, "on_each_pair's_order": {"agree": 0, "disagree": 0, "too_close_to_tell": 6}, "mean_difference": 0.0, "mean_absolute_difference_as_percent_of_the_mean_size": null, "mean_absolute_difference_in_changes_between_members_as_percent_of_their_mean_size": null}, "RPBE against rev-vdW-DF2": {"on_each_member's_sign": {"agree": 0, "disagree": 0, "too_close_to_tell": 4}, "on_each_pair's_order": {"agree": 0, "disagree": 0, "too_close_to_tell": 6}, "mean_difference": 0.0, "mean_absolute_difference_as_percent_of_the_mean_size": null, "mean_absolute_difference_in_changes_between_members_as_percent_of_their_mean_size": null}}}]}